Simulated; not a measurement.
{"formula": "FrAuS", "space_group": "Cmcm", "property": "effective masses", "method": {"name": "r²SCAN+rVV10 without spin–orbit coupling or phonons, as the bare bands' conductivity masses, averaged over each edge's carriers at 300 K", "program": "The DFT code and BoltzTraP2 26.3.1", "known_error": "In our tests against HSE06 with spin–orbit coupling, r²SCAN's mean masses were 8% off for the electrons of 12 semiconductors and 13% off for the holes of nine, which were mostly too light."}, "notes": ["A carrier's mass is the harmonic mean over directions.", "The distance to the next band is the least at one k-point, among the states within 0.1 eV of the edge.", "Spin–orbit coupling on its heavy atoms can change the masses markedly.", "Coordinates of k are in the reciprocal axes of the conventional cell.", "The remaining notes are on the crystal's structure and ground state.", "Nearly all the compounds of Fr from which the hull is built are copies of like elements' compounds, so a missing competing phase is likelier than usual.", "The gap in r²SCAN+rVV10 is typically 20 to 30% too narrow, by our tests.", "With spin–orbit coupling a gap in r²SCAN+rVV10 is usually too narrow, so it needn't be nearer the real one than the gap without."], "structure": {"cell": {"a": 7.082, "b": 8.55, "c": 6.735}, "sites": [["Fr", "4c", 0, 0.375, 0.25], ["Au", "4a", 0, 0, 0], ["S", "4c", 0, 0.8133, 0.25]], "relaxed_in": "r²SCAN+rVV10", "starting_structure": "a guess, made by putting other elements into another crystal's structure, with its cell estimated from like compounds, by learned potentials and a fit to DFT's volumes"}, "values": {"electron_mass_mₑ": 0.45, "electron_masses_by_direction_mₑ": {"along c": 0.28, "along b": 0.44, "along a": 1.2}, "electron_density_of_states_mass_mₑ": 0.78, "effective_density_of_conduction_states_at_300_K_per_cm3": 1.7e+19, "conduction_bottom_at": "near k = (0, 0.11, 0)", "distance_to_the_next_conduction_band_eV": 0.21, "hole_mass_mₑ": 1.1, "hole_masses_by_direction_mₑ": {"along c": 0.64, "along a": 0.96, "along b": 5.9}, "hole_density_of_states_mass_mₑ": 1.4, "effective_density_of_valence_states_at_300_K_per_cm3": 4.2e+19, "valence_top_at": "zone-boundary point k = (0, 1, 0)", "distance_to_the_next_valence_band_eV": 1.27}, "ground_state": {"method": "r²SCAN+rVV10", "program": "dft", "energy_above_hull_meV_per_atom": 0, "magnetic_order": "none"}, "run_times": {"this_property": ["r²SCAN+rVV10 single point with band energies, 3 runs (6 atoms, 48 k-points): from 16 s (bands at 1 k-point) to 37 s (bands at 104 k-points) on 4 vCPUs (Intel Xeon), summing to 81 s.", "r²SCAN+rVV10 single point with band energies, 4 runs (6 atoms, 48 k-points): from 17 s (bands at 207 k-points) to 25 s (bands at 320 k-points) on 16 vCPUs (Intel Xeon), summing to 83 s.", "BoltzTraP2, band interpolation and Boltzmann transport (6 atoms, 4 bands, 585 irreducible k-points): 25 s on 4 vCPUs (AMD EPYC).", "Together these used 29 vCPU-minutes."]}}